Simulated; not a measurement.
{"formula": "La6Ge2VS14", "space_group": "P3", "property": "Bader charges", "method": {"name": "r²SCAN, with Bader's analysis of the density", "program": "our DFT code", "known_error": "In our tests on over 100 crystals, our DFT code's and VASP's mean charges of an element differed by 0.01 e in the median, and by about 0.3 e at most, in perchlorates, where our DFT code's match a calculation with all the electrons."}, "notes": ["Sites are numbered by element in the order of the structure's list, and are given only where an element's atoms differ by 0.05 e or more.", "A Bader charge is not an oxidation state: in a salt it's usually smaller, and in an alloy it also counts how the atoms share the space.", "Our own script averages the atoms' charges, and gives any maximum of the density on a bond between two like atoms of a non-metal or metalloid to those atoms.", "The remaining notes are on the crystal's structure and ground state.", "r²SCAN can choose the wrong magnetic order, or give one to a crystal that really has none."], "caution": "The crystal's structure or ground state is in some doubt; see the notes after the results.", "structure": {"cell": {"a": 10.37, "c": 5.846}, "sites": [["La", "3d", 0.0219, 0.4592, 0], ["La", "3d", 0.3102, 0.2082, 0.5031], ["Ge", "1a", 0, 0, 0.9219], ["Ge", "1b", "1/3", "2/3", 0.4142], ["V", "1c", "2/3", "1/3", 0.2688], ["S", "1a", 0, 0, 0.2942], ["S", "1b", "1/3", "2/3", 0.7869], ["S", "3d", 0.0789, 0.2251, 0.7738], ["S", "3d", 0.1887, 0.7475, 0.2675], ["S", "3d", 0.4269, 0.2474, 0.0332], ["S", "3d", 0.5096, 0.0936, 0.5003]], "relaxed_in": "r²SCAN", "starting_structure": "a guess, made by putting other elements into another crystal's structure, and relaxing or resizing it with learned potentials"}, "values": {"mean_charges_e": {"La": 1.95, "Ge": 1.44, "V": 1.31, "S": -1.13}, "charges_of_unlike_sites_e": {"S1": -1.04, "S2": -1.06, "S3": -1.04, "S4": -1.03, "S5": -1.26, "S6": -1.26}, "mean_basin_volumes_Å3": {"La": 20.8, "Ge": 12.1, "V": 11.4, "S": 27.4}}, "ground_state": {"method": "r²SCAN", "program": "our DFT code", "energy_above_hull_meV_per_atom": 0, "magnetic_order": "antiferromagnetic"}, "notes_on_the_results": {"notes": ["The remaining notes are on the crystal's structure and ground state.", "Without a U, the gap in r²SCAN of a compound with moments on an open d shell can be several times too narrow."]}, "run_times": {"this_property": ["Our DFT code, r²SCAN single point with Bader charges (46 atoms, 64 k-points, spin-polarised): 11 min on 16 vCPUs (AMD EPYC)."]}}